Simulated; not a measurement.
{"reaction": "TaF5 + Si2H6 → Ta(SiH3)F4 + SiH3F", "what": "Silylation in the gas: F on Ta changes places with SiH3 on the Si of Si2H6.", "about": "One reaction of two uncharged molecules in the gas. The first is a precursor for atomic layer or chemical vapour deposition, a fragment of one or the product of its earlier exchanges, and the other a co-reactant, etchant, by-product or radical that it may meet. Such reactions run where doses overlap, and are only analogues of those on a surface. The reaction was listed by rule, so the same pair may react faster in another way, and its molecules may never have been made. Each is taken as a monomer, though some, such as BH3 and many of Al's, dimerise. Formulas show which atoms are joined, and no multiple bonds.", "method": {"program": "PySCF 2.15.1, in Gaussian basis sets with density fitting. Elements beyond Kr have scalar-relativistic core potentials, and lighter ones no relativity.", "search": "The learned potential OrbMol-v2 searched each molecule's shapes, conformers and spins. It sought the path from random guesses with the bonds half made, and by drawing the free molecules together, and followed each saddle down on both sides. Isomers of one complex are taken to interconvert freely.", "structures": "The lowest few forms of each molecule and the lowest path's saddles were relaxed in ωB97X-D3(BJ), in def2-TZVP with def2-SVP on C and H. So were that path's intermediates, and the reactants' complex and the deepest one where the potential binds them by over 34 kJ/mol, in one whole spin. That functional also gave the harmonic vibrations (by finite differences), the dipoles, the Mayer bond orders and the Hirshfeld charges, whose free atoms are spherical, spin-restricted Hartree–Fock ones.", "energies": "Single points on those structures in def2-TZVPD, with no counterpoise correction. ωB97M-V is the main method, and each molecule has the spin that is lowest in it. Open shells are unrestricted, and so is a singlet saddle, pair's complex or molecule with a partly filled d shell, where ωB97X-D3(BJ) finds that lower. Those states were tested for stability only in that functional, from which the others start. The d⁰ molecules of Cr, Ru and Os were tested too, unless a doubt says otherwise, but are taken as open shells only where all four functionals prefer that by 8 kJ/mol or more, since exact exchange favours it. Other singlet molecules are restricted and untested. r²SCAN has no exact exchange, and usually puts barriers too low. Spin–orbit coupling is left out, but for the levels of free O, OH and halogen atoms, which are from separate first-order PBE0 runs in our DFT code.", "CCSD(T)": "On restricted Hartree–Fock orbitals with a frozen core, in def2-TZVPP, plus MP2's change on going to def2-QZVPP. It isn't extrapolated to a complete basis. Transition metals' outer s and p shells, and the d shells of Ga to Br and In to I, are correlated in these valence bases with no counterpoise correction, which overbinds their saddles and complexes (by up to 26 kJ/mol, or 39%, in a few tests in MP2).", "thermal_terms": "Ideal gases at 1 bar, of rigid rotors with unscaled harmonic vibrations, each in one conformer. The entropy of modes under about 100 cm⁻¹ is damped by Grimme's formula. All the methods share these terms.", "rates": "Transition-state theory from the free reactants over each saddle, with Eckart's tunnelling. That is in series with their meeting, as hard spheres 5 Å across, and with the products' parting, by detailed balance with such a meeting (or for a single product, with its falling apart at kT/h). They're forward rates, in the limit of high pressure, with any complex in a steady state. An error of 10 kJ/mol changes one eightfold at 300 °C. The shared entropies' error can be tenfold too, and isn't in the spread."}, "known_errors": ["Against measurements on small molecules, ωB97M-V missed three of our five marks. Its reaction enthalpies are off by 7 kJ/mol on average (8%) in 27 cases with no transition metal, which passed, and by 20 (24%) in 14 with one, which missed. Its 16 rates of abstraction are off threefold on average, which passed. Its 12 other rates are off twentyfold, and their changes between like cases by 106%, which missed. The worst are its only two of transition metals: Ti(NMe2)4 with NH3 is ten million times too slow, for no known reason, and Fe(CO)4 with H2, which changes spin, 20,000 times too fast. Its 20 activation energies are off by 7 kJ/mol (42%), which missed. In that order CCSD(T), which lacks that Ti case, is off by 6%, 16%, elevenfold, eightfold and 21%. Four more cases have no calculated rate. Nearly all the rates are of silanes and germanes, and none is of Mo, W, Ru, Rh or Ir, nor of an exchange between centres, a silylation, an addition to an oxo or a transfer of O.", "In 47 random cases with a rate, most of them small, a separate search from other random starts gave one over ten times higher in 1 (2%), by 300,000 times, and over ten times lower in 2.", "DFT refines only the potential's lowest saddle for a stage, unless that fails. "], "molecules": {"TaF5": {"spin": "singlet", "reacting_bonds": ["Ta–F 1.85 Å, order 1.07"], "charges_e": ["Ta +1.04"], "dipole_D": 0.01, "symmetry_number": 6}, "Si2H6": {"spin": "singlet", "reacting_bonds": ["Si–Si 2.33 Å, order 0.95"], "charges_e": ["Si +0.20"], "dipole_D": 0.0, "symmetry_number": 6}, "Ta(SiH3)F4": {"spin": "singlet", "reacting_bonds": ["Ta–Si 2.62 Å, order 0.99"], "charges_e": ["Ta +0.83"], "dipole_D": 0.47, "symmetry_number": 2}, "SiH3F": {"spin": "singlet", "reacting_bonds": ["Si–F 1.61 Å, order 1.06"], "charges_e": ["Si +0.43"], "dipole_D": 1.32, "symmetry_number": 3}}, "reaction_enthalpy_at_298_K_kJ_mol": {"ωB97M-V": 44.4, "PW6B95-D3(BJ)": 45.1, "PBE0-D3(BJ)": 52.9, "r²SCAN-D4": 57.8, "CCSD(T)": 46.4, "range": "13.4 kJ/mol, 27% of their mean size", "signs": "agree"}, "of_which_zero_point_kJ_mol": 1.5, "reaction_entropy_at_298_K_J_mol_K": 15.6, "ωB97M-V_reaction_free_energy_at_1_bar_kJ_mol": {"100 °C": 39.0, "200 °C": 38.0, "300 °C": 37.2, "400 °C": 36.5}, "paths": [{"whole_spin": "singlet", "tries": 192, "path": "The lowest found. A lower one may exist.", "stages": [{"saddle_between": "the reactants' complex and the products' complex, by descents in DFT", "imaginary_mode_cm-1": "254i", "enthalpy_over_the_free_reactants_at_298_K_kJ_mol": {"ωB97M-V": 101.5, "PW6B95-D3(BJ)": 88.7, "PBE0-D3(BJ)": 98.1, "r²SCAN-D4": 95.4, "CCSD(T)": 106.4, "range": "17.7 kJ/mol, 18% of their mean size", "signs": "agree"}, "of_which_zero_point_kJ_mol": 9.6, "entropy_at_298_K_J_mol_K": -172.4, "parting": ["Ta–F 2.19 Å, order 0.33", "Si–Si 2.57 Å, order 0.55"], "forming": ["Ta–Si 2.62 Å, order 0.67", "Si–F 1.72 Å, order 0.72"], "other_bonds_between_the_two": ["Ta–H 2.14 Å, order 0.24", "Ta–Si 3.18 Å, order 0.14"], "charge_on_the_first_reactants_atoms_e": -0.16, "structure_Å": "Ta 0.00 0.00 0.00; F 1.57 -1.02 -0.11; F -1.38 1.17 -0.52; F -0.85 -1.48 -1.38; F 0.57 1.05 1.43; F -1.00 -1.13 1.09; Si 1.08 0.88 -2.22; H 2.44 0.45 -2.61; H 1.27 1.52 -0.81; H 0.56 1.98 -3.06; Si -0.60 -0.90 -2.99; H -1.72 0.04 -3.20; H -0.85 -2.26 -3.54; H 0.51 -0.46 -3.92"}]}], "rates": {"°C": [100, 200, 300, 400], "log10_rate_constant_cm3_per_molecule_and_s": {"ωB97M-V": [-29.6, -26.4, -24.3, -22.8], "PW6B95-D3(BJ)": [-27.8, -25.0, -23.1, -21.8], "PBE0-D3(BJ)": [-29.1, -26.0, -24.0, -22.5], "r²SCAN-D4": [-28.8, -25.8, -23.8, -22.3], "CCSD(T)": [-30.3, -27.0, -24.8, -23.2], "range": [2.5, 2.0, 1.7, 1.4]}, "ωB97M-V_log10_chance_per_collision": [-20.1, -17.0, -14.9, -13.4], "ωB97M-V_limited_at_300_°C_by": "a saddle", "ωB97M-V_tunnelling_factor_at_the_highest_saddle": [1.0, 1.0, 1.0, 1.0]}, "run_times": ["search over shapes, conformers and spins, with the learned potential OrbMol-v2, 4 runs (5 to 9 atoms): 13 to 40 s each on 4 vCPUs (AMD EPYC, Intel Xeon).", "ωB97X-D3(BJ) relaxations and vibrations, and single points in four functionals, in PySCF, 2 runs (6 to 9 atoms): 149 to 229 s each on 8 vCPUs (AMD EPYC).", "ωB97X-D3(BJ) relaxations and vibrations, and single points in four functionals, in PySCF, 2 runs (5 to 8 atoms): 30 to 60 s each on 4 vCPUs (AMD EPYC).", "search for a reaction's path, with the learned potential OrbMol-v2, 2 runs (14 atoms): 403 to 611 s each on 16 vCPUs (AMD EPYC, Intel Xeon).", "ωB97X-D3(BJ) saddle search and vibrations, and single points in four functionals, in PySCF (14 atoms): 2,431 s on 16 vCPUs (AMD EPYC).", "CCSD(T) in a triple-zeta basis, and MP2 in that and a quadruple-zeta one, in PySCF (14 atoms): 3,698 s on 32 vCPUs (AMD EPYC).", "CCSD(T) in a triple-zeta basis, and MP2 in that and a quadruple-zeta one, in PySCF (6 atoms): 641 s on 8 vCPUs (AMD EPYC).", "CCSD(T) in a triple-zeta basis, and MP2 in that and a quadruple-zeta one, in PySCF, 2 runs (5 to 8 atoms): 18 to 59 s each on 4 vCPUs (AMD EPYC).", "CCSD(T) in a triple-zeta basis, and MP2 in that and a quadruple-zeta one, in PySCF (9 atoms): 874 s on 16 vCPUs (AMD EPYC)."]}